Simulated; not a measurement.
{"film": "amorphous In–Si oxide (In:Si = 5:1)", "defect": "one H in an oxygen vacancy", "series": "Single H atoms in oxygen vacancies in amorphous In–Si oxide (In:Si = 5:1), from site to site", "method": "Plane-wave PAW DFT in our DFT code, at the one k-point (¼, ¼, ¼) and at the film's own fixed lattice. r²SCAN found the structures, with the middle of a smooth cutoff at 330 eV in the searches and then at 540 eV. HSE06, DD-PBE0 and HISS are single points at those structures, at 510 eV. DD-PBE0 has 1/ε∞ = 0.274 of exact exchange, by the film's calculated ε∞, and HISS is a double range-separated hybrid. An even number of electrons was relaxed without spin, and then tested for a lower magnetic state in r²SCAN, but in the hybrids only at saddles with a narrow gap. \"HSE06, relaxed\" is no single point, but has each structure converged again in HSE06. At each charge DFT relaxed starting structures about the site, and for a full shell that stayed there a learned potential proposed more. The lowest form at the site was taken, which needn't be the lowest in the cell. Where hops were searched, it then settled, step by step, into any lower minimum that it reaches with its electrons kept, either over less than 0.2 eV or, if that minimum is no hop away, by a way no higher than its lowest hop. Values are for the settled form unless they say otherwise. Only forms with the H on metal were searched, and a hydroxyl beside trapped electrons may lie lower, as one did by 1.1 eV in r²SCAN in a cell of amorphous SnO₂. Further electrons count as the defect's if a metal within 4.2 Å of the H has a good share of them, so their trap may be a new bond beside it. Some starts at −1 moved metals, an O or the H by 1 to 3 Å to make room for one, and how fast such a form arises is unknown. The learned potential followed up only the first round of those starts, and only where that gave a new or lower form. A hop moves an O or H by over 1.5 Å to another site, or changes what an H is bonded to. It keeps any trapped electrons at every minimum and saddle on its way, and in r²SCAN has a barrier back of at least 0.15 eV. Its barrier is r²SCAN's highest saddle over the start, with no zero-point energy or correction for images. Where it has several, those within 0.1 eV of that one were tested too, and some lower ones, as where its prefactor is large. Its rate adds the waiting time over any of them that lengthens the wait by a quarter or more in some method. An untested one may still be the slowest. A rate is along that one way, and counts no time in any minimum but the start. A hop's end may fall further. A single hop may be undone, so these aren't the activation energies of diffusion. Climbing-image nudged elastic bands (NEBs) ran towards the likeliest neighbouring minima. A saddle was sought at each hump, and any that converged was relaxed down both sides, until saddles, or NEBs with no hump, joined the two ends, or a few rounds had run. The lowest hops found are given, with each sort of end in turn. Rates are from harmonic transition-state theory with quantum modes and no thermal expansion, times Skodje and Truhlar's tunnelling factor for a parabolic barrier. A prefactor is one saddle's rate divided by exp(−barrier/kT), so it includes the zero-point energy, which the barrier leaves out. Every method's rate has r²SCAN's prefactor, in which any other mode within 15 cm⁻¹ of zero counts as 15. The modes are the whole cell's, at the lower cutoff. Structures and charges are r²SCAN's. A metal counts as bonded to O and to H within 2.65 and 2.45 Å for In and 2.15 and 1.95 Å for Si. A bond to O is broken or made if it passes that by 0.15 Å on both sides. Coordinates are in Å from the O, the vacant site, the H or the middle of two H.", "film's_making": "The film is modelled by 6 cubic and periodic cells of 155 atoms, with no surface and no hydrogen of their own. They're fully oxidised (In at +3, Si at +4), so no cation dopes them, and they have no carriers. A learned potential cooled each from a melt, at 30 K/ps from 1,900 to 700 K, at no pressure. Its cations began mixed at random, and cells so small can't show whether they would separate. r²SCAN relaxed the cells to zero pressure, though a cube keeps a shear stress, mostly of 1 to 2 GPa, and aged them: it put a vacancy (neutral, and +2) or a proton at each O, or a hydride beside each metal atom, relaxed, undid that and relaxed again, and kept forms that were over 0.04 eV lower with no O–O or metal–metal bond. A wider search can still find lower ones. A sputtered or ALD film isn't made so, and its structure may differ.", "known_errors": "A random sample of defects was repeated, across some tens of amorphous oxides of In or Sn with various other cations. At the same structures, 55 r²SCAN barriers differed in VASP by 0.04 eV (root mean square; 5% of their mean). Against the RPA at the same structures, 227 barriers differed by 14% of their mean in r²SCAN, 8% in HSE06, 7% in DD-PBE0 and 18% in HISS (root mean squares). On average r²SCAN's were 7% lower, and HISS's 7% higher. The following tests are of the same methods in amorphous In–Ga–Zn oxides, and not in this film. At 34 sites r²SCAN's search was repeated with twice the effort and another seed. Of their 50 lowest barriers, 37 stayed within 0.05 eV. The rest moved by a median of 24%, and three several-fold, mostly as the defect began in another form. At the full cutoff and with opposite finite differences, 12 hops' r²SCAN prefactors moved by 0.08 of a decade (root mean square; 20%), but the harmonic approximation itself wasn't tested. Converged again in cells eight times as large, in r²SCAN at the lower cutoff, 61 barriers moved by 0.10 eV (root mean square; 12% of their mean), and most where the defect rearranges the film widely. Nine more had saddles whose filled level lay over r²SCAN's conduction edge or within 0.3 eV of it, and at least four of those ionised. Even with their electrons kept at the defect, the nine fell by 25% on average (17% in HSE06 at those structures), and two by over 75%.", "lab_check": "Nothing that this method gives for defects in this film has been checked against measurements. Against six measured amorphous oxides with Sn or Mg, HSE06's gaps were on average 31% too narrow, and HISS's and DD-PBE0's 12 and 15% off (root mean squares). What follows is of the same method in oxides of In, Ga and Zn alone. We found no measured barrier or rate that is known to be this defect's, so these values are unchecked. Models of films' anneals and transistors' drift that were built on like calculations have missed their tests against measurements.", "cell": {"atoms": "In50 Si10 O95", "side_Å": 12.69, "film's_density_g/cm³": 6.14}, "site": "cell 5, site 101 (In2Si), an O that was chosen at random, apart from its cell's others", "charges": [{"charge": "+1", "start": {"vacant_O_site_in_the_perfect_film": {"its_metals_(and_how_many_O_each_has)": "Si at 1.63 Å (4 O), In at 2.10 Å (5 O), In at 2.40 Å (6 O)", "Bader_charge_e": -1.54, "electron's_potential_energy_over_the_mean_at_O_eV": -0.69}, "hydrogen_is": "H on metal", "hydrogen": [{"nearest_O_Å": 2.542, "its_metals": "In at 1.77 Å (4 O), In at 2.09 Å (5 O)", "Bader_charge_e": -0.39}]}, "search": "89 relaxations at neighbouring places, 32 NEBs and 39 saddles", "ionising": "It can give electrons to the conduction band, as it becomes a hydroxyl. In r²SCAN the lowest such way found has its top 1.07 eV over the start. That is only an upper bound, and has no rate, since the band lies well over its true edge at this k-point. That way is lower than any hop that was found at this charge, so in r²SCAN it would probably ionise first.", "hops": [{"hop": "H moves among the metals", "saddles_on_the_way": 1, "H_moves_Å": [2.97], "film's_change": {"furthest_move": "O by 1.15 Å", "move_over_0.5_Å": "8 O", "bonds_broken": "4 In–O", "bonds_made": "5 In–O"}, "saddle": {"its_unstable_mode_moves_most": "H", "hydrogen": [{"nearest_O_Å": 2.224, "its_metals": "In at 1.97 Å (5 O), In at 2.21 Å (5 O)", "Bader_charge_e": -0.44}], "atoms_within_3.5_Å_of_the_moving_H_xyz": "H 0.00 0.00 0.00; In 0.87 0.11 1.76; In -1.91 -1.10 0.09; O -1.39 0.58 1.64; O 1.42 -0.49 -1.71; O 0.66 -2.21 1.32; O -2.42 0.67 -0.93; In -1.31 2.35 -0.14; O 2.63 -0.28 0.52; Si 2.54 0.44 -0.94; In 1.68 -2.36 -0.53; O 2.21 2.01 -0.70; O 1.74 1.97 2.24", "imaginary_wavenumber_cm⁻¹": 380}, "end": {"hydrogen_is": "H on metal", "hydrogen": [{"nearest_O_Å": 2.26, "its_metals": "In at 1.76 Å (5 O), In at 2.21 Å (6 O)", "Bader_charge_e": -0.41}]}, "end_over_the_start_eV": {"r²SCAN": 0.9, "HSE06": 0.89, "DD-PBE0": 0.89, "HISS": 0.94, "HSE06, relaxed": 0.89}, "barrier_eV": {"r²SCAN": 1.39, "HSE06": 1.44, "DD-PBE0": 1.45, "HISS": 1.57, "HSE06, relaxed": 1.43}, "barrier's_range_across_methods": {"eV": 0.18, "percent_of_their_mean": 13}, "zero-point_change_eV": -0.05, "rates": {"100 °C": {"prefactor_THz": 33.0, "log10_of_the_rate_per_second": {"r²SCAN": -5.3, "HSE06": -5.9, "DD-PBE0": -6.1, "HISS": -7.7, "HSE06, relaxed": -5.8}, "range_in_decades": 2.5, "H's_rate_over_D's": 1.6}, "250 °C": {"prefactor_THz": 25.0, "log10_of_the_rate_per_second": {"r²SCAN": 0.0, "HSE06": -0.5, "DD-PBE0": -0.6, "HISS": -1.8, "HSE06, relaxed": -0.4}, "range_in_decades": 1.8, "H's_rate_over_D's": 1.5}, "400 °C": {"prefactor_THz": 22.0, "log10_of_the_rate_per_second": {"r²SCAN": 2.9, "HSE06": 2.6, "DD-PBE0": 2.5, "HISS": 1.6, "HSE06, relaxed": 2.6}, "range_in_decades": 1.4, "H's_rate_over_D's": 1.4}}}, {"hop": "H moves among the metals", "saddles_on_the_way": 2, "H_moves_Å": [3.44], "film's_change": {"furthest_move": "O by 1.24 Å", "move_over_0.5_Å": "5 O", "bonds_broken": "5 In–O", "bonds_made": "3 In–O"}, "saddle": {"its_unstable_mode_moves_most": "H", "hydrogen": [{"nearest_O_Å": 2.387, "its_metals": "In at 1.91 Å (5 O)", "Bader_charge_e": -0.42}], "atoms_within_3.5_Å_of_the_moving_H_xyz": "H 0.00 0.00 0.00; In 0.20 1.90 0.10; O -1.40 1.42 -1.31; O 2.39 -1.04 0.15; O 1.21 1.14 2.06; In -1.05 -0.17 -2.56; In -0.10 -0.29 2.79; O -0.72 -2.69 -0.60; O -1.00 -1.92 1.96; O 2.24 1.86 -0.51; Si -1.78 -2.35 0.59; O -2.86 -1.23 0.06; In 1.41 -2.79 -0.25; O -1.86 0.83 2.62", "imaginary_wavenumber_cm⁻¹": 300}, "end": {"hydrogen_is": "H on metal", "hydrogen": [{"nearest_O_Å": 2.628, "its_metals": "In at 1.83 Å (4 O), In at 1.87 Å (5 O)", "Bader_charge_e": -0.42}]}, "end_over_the_start_eV": {"r²SCAN": 1.07, "HSE06": 1.19, "DD-PBE0": 1.21, "HISS": 1.36, "HSE06, relaxed": 1.19}, "barrier_eV": {"r²SCAN": 1.74, "HSE06": 1.87, "DD-PBE0": 1.9, "HISS": 2.08}, "barrier's_range_across_methods": {"eV": 0.34, "percent_of_their_mean": 18}, "zero-point_change_eV": -0.08, "rates": {"100 °C": {"prefactor_THz": 100.0, "log10_of_the_rate_per_second": {"r²SCAN": -9.5, "HSE06": -11.3, "DD-PBE0": -11.7, "HISS": -14.1}, "range_in_decades": 4.6, "H's_rate_over_D's": 1.7}, "250 °C": {"prefactor_THz": 64.0, "log10_of_the_rate_per_second": {"r²SCAN": -2.9, "HSE06": -4.2, "DD-PBE0": -4.5, "HISS": -6.2}, "range_in_decades": 3.3, "H's_rate_over_D's": 1.5}, "400 °C": {"prefactor_THz": 51.0, "log10_of_the_rate_per_second": {"r²SCAN": 0.7, "HSE06": -0.3, "DD-PBE0": -0.5, "HISS": -1.9}, "range_in_decades": 2.6, "H's_rate_over_D's": 1.4}}, "notes": ["At the saddle, relaxing in HSE06 led to another structure, with a move of 0.6 Å, so that has no value."]}, {"hop": "from H on metal to a hydroxyl", "saddles_on_the_way": 3, "H_moves_Å": [3.67], "film's_change": {"furthest_move": "O by 1.49 Å", "move_over_0.5_Å": "14 O and 3 In", "bonds_broken": "9 In–O", "bonds_made": "9 In–O"}, "saddle": {"its_unstable_mode_moves_most": "H", "hydrogen": [{"nearest_O_Å": 1.444, "next_O_Å": 2.7, "between_those_O_Å": 2.94, "nearest_O's_metals": "In at 2.12 Å (5 O), In at 2.18 Å (6 O), In at 2.25 Å (5 O)", "its_metals": "In at 2.02 Å (4 O), In at 2.16 Å (5 O)", "Bader_charge_e": 0.0}], "atoms_within_3.5_Å_of_the_moving_H_xyz": "H 0.00 0.00 0.00; O 0.82 0.97 -0.69; In -1.82 -0.89 -0.02; In 0.47 -0.65 -2.01; O 0.92 1.18 2.25; O -1.58 -0.21 -2.27; In 2.19 -0.33 1.73; In -0.18 2.89 -0.42; O -2.41 0.36 1.69; O 2.03 -1.88 -1.37; O -2.13 2.20 -0.85; In -1.09 1.36 2.90; O 1.01 -1.70 2.82", "imaginary_wavenumber_cm⁻¹": 1323}, "end": {"hydrogen_is": "a hydroxyl", "hydrogen": [{"nearest_O_Å": 1.011, "next_O_Å": 1.62, "between_those_O_Å": 2.62, "nearest_O's_metals": "In at 2.19 Å (6 O), In at 2.19 Å (5 O), In at 2.31 Å (6 O)", "Bader_charge_e": 0.6}], "trapped_electrons": {"of_the_highest_filled_level": "In with 3 O has 26% (and gains 0.83 e), In with 5 O has 10% (and gains 0.25 e)", "closest_of_those_metals": "In–In at 2.84 Å, against 3.24 in the perfect film"}}, "end_over_the_start_eV": {"r²SCAN": 0.28, "HSE06": 0.22, "DD-PBE0": 0.28, "HISS": 0.6, "HSE06, relaxed": 0.22}, "barrier_eV": {"r²SCAN": 1.99, "HSE06": 2.01, "DD-PBE0": 2.07, "HISS": 2.42, "HSE06, relaxed": 2.0}, "barrier's_range_across_methods": {"eV": 0.43, "percent_of_their_mean": 21}, "zero-point_change_eV": -0.07, "rates": {"100 °C": {"prefactor_THz": 380.0, "log10_of_the_rate_per_second": {"r²SCAN": -12.3, "HSE06": -12.5, "DD-PBE0": -13.4, "HISS": -18.2, "HSE06, relaxed": -12.4}, "range_in_decades": 5.9, "H's_rate_over_D's": 4.4}, "250 °C": {"prefactor_THz": 100.0, "log10_of_the_rate_per_second": {"r²SCAN": -5.2, "HSE06": -5.3, "DD-PBE0": -6.0, "HISS": -9.3, "HSE06, relaxed": -5.2}, "range_in_decades": 4.2, "H's_rate_over_D's": 2.3}, "400 °C": {"prefactor_THz": 64.0, "log10_of_the_rate_per_second": {"r²SCAN": -1.1, "HSE06": -1.2, "DD-PBE0": -1.7, "HISS": -4.3, "HSE06, relaxed": -1.2}, "range_in_decades": 3.3, "H's_rate_over_D's": 1.9}}}]}], "note_on_the_runs": "A run of rough relaxations has up to four, with the time of all and the steps of the longest.", "run_times": ["rough r²SCAN relaxations of a search, in our DFT code, 35 runs (155 atoms): 358 to 1,449 s each on 4 vCPUs (AMD EPYC, Intel Xeon).", "rough r²SCAN bands, with their saddles and descents, in our DFT code, 32 runs (155 atoms): 184 to 5,477 s each on 4 vCPUs (AMD EPYC, Intel Xeon).", "r²SCAN saddle search and single point, in our DFT code, 4 runs (155 atoms): 154 to 234 s each on 8 vCPUs (AMD EPYC, Intel Xeon).", "single points in HSE06, DD-PBE0, HISS, with the search for lower states, in our DFT code, 6 runs (155 atoms): 35 to 65 s each on one H100.", "HSE06 saddle search and single point, in our DFT code, 3 runs (155 atoms): 34 to 39 s each on one H100.", "r²SCAN relaxation and single point, in our DFT code, 3 runs (155 atoms): 139 to 669 s each on 8 vCPUs (AMD EPYC, Intel Xeon).", "HSE06 relaxation and single point, in our DFT code, 3 runs (155 atoms): 20 to 28 s each on one H100.", "the whole cell's rough r²SCAN force constants, by finite differences, in our DFT code, 4 runs (155 atoms): 134 to 147 s each on one H100."]}